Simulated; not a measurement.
{"formula": "SrAs2O4", "space_group": "C2/m", "property": "infrared spectrum", "method": {"name": "r²SCAN+rVV10, from the harmonic vibrations at Γ and the Born charges, with the response to a field in r²SCAN", "program": "dft", "known_error": "In our tests of r²SCAN on 200 measured infrared and Raman lines of 41 crystals, half of the frequencies were within 1.6% and nine in ten within 7%, soft ones worst, but no intensity was compared with a measurement."}, "notes": ["By symmetry, the optical modes are 14Ag + 7Bg, seen in Raman spectra alone; and 6Au + 12Bu, seen in infrared spectra alone.", "Only a few kinds of bond are examined in naming a mode's motion, so it may also stretch others.", "The lines are at their harmonic, transverse frequencies, and a negative one is imaginary. Stability away from Γ wasn't calculated. Intensities are areas, averaged over directions and for a mole of the formula as it's written. A relative one has the largest as 100, and is null where symmetry forbids the line. Brackets give the direction of the field that is absorbed. Only the main shares of the kinetic energy are given.", "The remaining notes are on the crystal's structure and ground state.", "The gap in r²SCAN+rVV10 is typically 20 to 30% too narrow, by our tests."], "caution": "Some of these results are doubtful; see the notes after them.", "values": {"infrared_active_lines": 18, "strongest_line_cm-1": null, "as_calculated_for_the_unstable_structure": {"strongest_line_cm-1": null, "its_intensity_km_per_mol": null, "total_intensity_km_per_mol": 5449, "highest_polar_longitudinal_frequency_cm-1": 820, "lines": [{"frequency_cm-1": -297, "symmetry": "Au (∥ b)", "relative_intensity": 100, "raman_active": false, "kinetic_energy": "O 78%, As 22%"}, {"frequency_cm-1": -296, "symmetry": "Bg", "relative_intensity": null, "raman_active": true, "kinetic_energy": "O 77%, As 23%"}, {"frequency_cm-1": -96, "symmetry": "Bg", "relative_intensity": null, "raman_active": true, "kinetic_energy": "As 95%"}, {"frequency_cm-1": -89, "symmetry": "Au (∥ b)", "relative_intensity": 0, "raman_active": false, "kinetic_energy": "As 98%"}, {"frequency_cm-1": 55, "symmetry": "Ag", "relative_intensity": null, "raman_active": true, "kinetic_energy": "As 72%, O 19%"}, {"frequency_cm-1": 78, "symmetry": "Bg", "relative_intensity": null, "raman_active": true, "kinetic_energy": "As 74%, O 25%"}, {"frequency_cm-1": 95, "symmetry": "Bu (⊥ b)", "relative_intensity": 0, "raman_active": false, "kinetic_energy": "Sr 41%, As 38%, O 21%"}, {"frequency_cm-1": 99, "symmetry": "Ag", "relative_intensity": null, "raman_active": true, "kinetic_energy": "Sr 51%, As 33%, O 15%"}, {"frequency_cm-1": 127, "symmetry": "Ag", "relative_intensity": null, "raman_active": true, "kinetic_energy": "As 61%, O 35%"}, {"frequency_cm-1": 129, "symmetry": "Au (∥ b)", "relative_intensity": 2, "raman_active": false, "kinetic_energy": "Sr 67%, As 25%"}, {"frequency_cm-1": 134, "symmetry": "Bg", "relative_intensity": null, "raman_active": true, "kinetic_energy": "Sr 93%"}, {"frequency_cm-1": 145, "symmetry": "Ag", "relative_intensity": null, "raman_active": true, "kinetic_energy": "Sr 41%, As 40%, O 19%"}, {"frequency_cm-1": 148, "symmetry": "Bu (⊥ b)", "relative_intensity": 1, "raman_active": false, "kinetic_energy": "As 50%, O 26%, Sr 24%"}, {"frequency_cm-1": 176, "symmetry": "Bu (⊥ b)", "relative_intensity": 2, "raman_active": false, "kinetic_energy": "Sr 47%, O 42%"}, {"frequency_cm-1": 182, "symmetry": "Ag", "relative_intensity": null, "raman_active": true, "kinetic_energy": "Sr 78%, O 16%"}, {"frequency_cm-1": 217, "symmetry": "Ag", "relative_intensity": null, "raman_active": true, "kinetic_energy": "O 84%"}, {"frequency_cm-1": 239, "symmetry": "Bu (⊥ b)", "relative_intensity": 0, "raman_active": false, "kinetic_energy": "As 65%, O 20%"}, {"frequency_cm-1": 242, "symmetry": "Ag", "relative_intensity": null, "raman_active": true, "kinetic_energy": "As 75%, O 21%"}, {"frequency_cm-1": 252, "symmetry": "Bu (⊥ b)", "relative_intensity": 0, "raman_active": false, "kinetic_energy": "O 63%, As 26%"}, {"frequency_cm-1": 273, "symmetry": "Bu (⊥ b)", "relative_intensity": 0, "raman_active": false, "kinetic_energy": "O 82%, As 17%"}, {"frequency_cm-1": 277, "symmetry": "Ag", "relative_intensity": null, "raman_active": true, "kinetic_energy": "O 84%"}, {"frequency_cm-1": 322, "symmetry": "Bu (⊥ b)", "relative_intensity": 5, "raman_active": false, "kinetic_energy": "O 81%, As 15%"}, {"frequency_cm-1": 327, "symmetry": "Au (∥ b)", "relative_intensity": 0, "raman_active": false, "kinetic_energy": "O 98%"}, {"frequency_cm-1": 328, "symmetry": "Bg", "relative_intensity": null, "raman_active": true, "kinetic_energy": "O 97%"}, {"frequency_cm-1": 335, "symmetry": "Ag", "relative_intensity": null, "raman_active": true, "kinetic_energy": "O 83%, As 16%"}, {"frequency_cm-1": 357, "symmetry": "Au (∥ b)", "relative_intensity": 3, "raman_active": false, "kinetic_energy": "O 95%"}, {"frequency_cm-1": 368, "symmetry": "Bg", "relative_intensity": null, "raman_active": true, "kinetic_energy": "O 97%"}, {"frequency_cm-1": 441, "symmetry": "Ag", "relative_intensity": null, "raman_active": true, "kinetic_energy": "O 81%, As 19%"}, {"frequency_cm-1": 441, "symmetry": "Bu (⊥ b)", "relative_intensity": 4, "raman_active": false, "kinetic_energy": "O 79%, As 21%"}, {"frequency_cm-1": 539, "symmetry": "Bg", "relative_intensity": null, "raman_active": true, "kinetic_energy": "O 98%"}, {"frequency_cm-1": 539, "symmetry": "Au (∥ b)", "relative_intensity": 0, "raman_active": false, "kinetic_energy": "O 98%"}, {"frequency_cm-1": 597, "symmetry": "Bu (⊥ b)", "relative_intensity": 3, "raman_active": false, "kinetic_energy": "O 91%", "motion": "stretches As–O"}, {"frequency_cm-1": 600, "symmetry": "Ag", "relative_intensity": null, "raman_active": true, "kinetic_energy": "O 91%", "motion": "stretches As–O"}, {"frequency_cm-1": 612, "symmetry": "Ag", "relative_intensity": null, "raman_active": true, "kinetic_energy": "O 81%, As 19%", "motion": "stretches As–O"}, {"frequency_cm-1": 620, "symmetry": "Bu (⊥ b)", "relative_intensity": 18, "raman_active": false, "kinetic_energy": "O 81%, As 19%", "motion": "stretches As–O"}, {"frequency_cm-1": 741, "symmetry": "Bu (⊥ b)", "relative_intensity": 22, "raman_active": false, "kinetic_energy": "O 86%", "motion": "stretches As–O"}, {"frequency_cm-1": 744, "symmetry": "Ag", "relative_intensity": null, "raman_active": true, "kinetic_energy": "O 86%", "motion": "stretches As–O"}, {"frequency_cm-1": 754, "symmetry": "Bu (⊥ b)", "relative_intensity": 4, "raman_active": false, "kinetic_energy": "O 86%", "motion": "stretches As–O"}, {"frequency_cm-1": 818, "symmetry": "Ag", "relative_intensity": null, "raman_active": true, "kinetic_energy": "O 85%, As 15%", "motion": "stretches As–O"}]}}, "structure": {"cell": {"a": 17.894, "b": 4.121, "c": 6.495, "beta": 94.86}, "sites": [["Sr", "4i", 0.2469, 0, 0.249], ["As", "4i", 0.093, 0, 0.7891], ["As", "4i", 0.4069, 0, 0.5669], ["O", "4i", 0.1007, 0, 0.5106], ["O", "4i", 0.1853, 0, 0.8927], ["O", "4i", 0.3139, 0, 0.6198], ["O", "4i", 0.3963, 0, 0.2854]], "relaxed_in": "r²SCAN+rVV10", "starting_structure": "a guess, made by putting other elements into another crystal's structure, and relaxing or resizing it with learned potentials"}, "ground_state": {"method": "r²SCAN+rVV10", "program": "dft", "energy_above_hull_meV_per_atom": 65, "magnetic_order": "none"}, "notes_on_the_results": {"notes": ["The mode at 297i cm⁻¹ would give the strongest line if its frequency were real. No line or strength counts as a value, since the structure is unstable.", "The Born charges, as means over directions and each element's atoms, are 2.46 for Sr, 3.01 for As and −2.12 for O. A line's dipole needn't follow from the mean Born charges, since their principal values run from 1.56 to 4.86 for As and from −4.58 to −0.83 for O.", "An imaginary frequency means that in r²SCAN+rVV10 the crystal would distort along that vibration. Moving the atoms along the vibration at 297i cm⁻¹ would lower the space group to C2.", "The remaining notes are on the crystal's structure and ground state.", "Another structure of this formula, one built by analogy with a form of SrBi₂O₄, in space group C2, lies 52 meV per atom below the crystal."]}, "run_times": {"this_property": ["r²SCAN+rVV10 finite-difference Γ-point phonons with their ground state (14 atoms, 36 k-points): 2.1 min on 16 vCPUs (Intel Xeon).", "r²SCAN DFPT permittivity and Born charges with their ground state (14 atoms, 36 k-points, 135-point k-mesh for the density and further k-points of its own for the field's response): 32 s on 16 vCPUs (AMD EPYC).", "Together these used 42 vCPU-minutes."]}}